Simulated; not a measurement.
{"material": "P4₂/nmc HfO₂(100) on R3m BaTiO₃(11-20)", "family": "junctions of semiconductors and insulators", "design": {"substrate": "BaTiO3 R3m", "film": "HfO2 P4_2/nmc", "fit": 1}, "method": "One abrupt interface between two stoichiometric slabs in vacuum, at 0 K, with the film strained to the substrate. Indices are on the axes of each space group's standard setting. Each crystal was relaxed beforehand in r²SCAN+rVV10 in VASP. The learned potential PET-MAD ranked its faces and endings, and with D3 chose the arrangement, and but for magnetic metals and some other magnets set the film's thinning and inner displacements and each slab's far face, which DFT holds as they are. r²SCAN+rVV10 in our DFT code (PAW, 480 eV, dipole correction) relaxed up to 6 Å on each side of the interface, and the same atoms of each slab alone, for up to three pairs of endings. The values are those of the pair with the highest work of separation less the cost of its two cuts, which is the potential's less what the bare slabs gain in DFT. Band edges are those of the unstrained bulk crystals in HSE06, plus any spin–orbit shift from r²SCAN in VASP, lined up by the atoms' potentials in each slab's middle, and followed to the interface along any field there.", "check_against_measurements": {"summary": "The valence offsets were compared with published measurements on 103 pairs, whatever face was measured, and the conduction offsets on 40, many of them derived from measured gaps. They were 0.91 and 0.93 eV off (root mean square). Half of the valence offsets were within 0.38 eV, but 19 missed by over 1 eV, and the worst by 3.9 eV. Sorted afterwards, those with a face that is said to be made neutral by a partly filled plane, or with a warning of a field, did no better than predicting no change, and those with a gap of over 6 eV were about 1.2 eV off. The work and the dipole are unchecked. About a fifth of the library was added after this comparison: most of its magnets, ordered alloys and semimetals, every crystal of over 24 atoms, and those with Pr, Nd or a noble gas.", "properties": {"valence offset": {"bar": "missed, with a mean error in a change of 0.92 eV, against a bar of 0.35 and 1.76 for predicting no change", "least_change_taken_as_resolved": "0.95 eV"}, "conduction offset": {"bar": "missed, with a mean error in a change of 0.70 eV, against a bar of 0.35 and 1.42 for predicting no change", "least_change_taken_as_resolved": "0.95 eV"}}}, "warnings": ["Nothing tests how far the two crystals would react in time, or whether this interface could be grown. Other faces, endings or oxygen contents can give very different values."], "caution": "Some of these results are doubtful; see the notes after them.", "substrate": {"formula": "BaTiO3", "space_group": "R3m", "lattice_lengths_A": [5.654, 5.654, 6.944], "face": "(11-20)", "cells_in_the_ending": 1, "outer_planes_before_relaxing": "O, BaTiO at 1.4 Å, O₂ at 2.8 Å (the cut goes through a plane of O₂, and leaves it partly filled, with O)", "on_the_relaxed_bare_face": "each element's outermost atom lies at a depth of 0.0 Å for O, 1.0 Å for Ba and 1.2 Å for Ti", "hse06_gap_eV": 3.67, "r2scan_rvv10_gap_without_spin_orbit_coupling_eV": 2.6, "spin_orbit_coupling_included": true, "bare_ionisation_energy_eV": 7.01, "bare_electron_affinity_eV": 3.35}, "film": {"formula": "HfO2", "space_group": "P4_2/nmc", "lattice_lengths_A": [3.564, 3.564, 5.152], "face": "(100)", "cells_in_the_ending": 1, "outer_planes_before_relaxing": "HfO₂, HfO₂ at 1.8 Å", "on_the_relaxed_bare_face": "each element's outermost atom lies at a depth of 0.0 Å for O and 0.8 Å for Hf", "note": "The lattice lengths are the unstrained crystal's, and the bare levels the strained film's.", "hse06_gap_eV": 6.3, "r2scan_rvv10_gap_without_spin_orbit_coupling_eV": 5.16, "spin_orbit_coupling_included": true, "bare_ionisation_energy_eV": 7.88, "bare_electron_affinity_eV": 1.58}, "fit": "4 cells of HfO₂(100) on 3 of BaTiO₃(11-20), with [010] along [2-201], in 68.0 Å² and 237 atoms; the film is strained by −2.8% and −4.7% in the plane and +2.8% along its normal", "values": {"valence_offset_eV": -0.55, "conduction_offset_eV": 2.09, "work_of_separation_J_per_m2": 1.72, "shortest_distance_across_A": 1.97, "interface_dipole_eV": 0.31, "alignment": "straddling (type I), with the lower conduction edge in BaTiO₃ and the higher valence edge in BaTiO₃"}, "standard_errors": {}, "definitions": {"valence_offset_eV": "The film's valence edge less the substrate's.", "conduction_offset_eV": "The film's conduction edge less the substrate's.", "work_of_separation_J_per_m2": "The energy to part the interface into two relaxed slabs, with the film still strained.", "shortest_distance_across_A": "The shortest distance between an atom of the substrate and one of the film.", "interface_dipole_eV": "How far joining raises the film's levels against the substrate's, from where a common vacuum level puts them."}, "search": ["the learned potential PET-MAD, with D3's dispersion, relaxed 32 placings, and has a work of separation of 1.80 J/m² for this one", "BaTiO₃ ends, before relaxing and in one cell of its face, in O, BaTiO at 1.4 Å, O₂ at 2.8 Å (the cut goes through a plane of O₂, and leaves it partly filled, with O)", "HfO₂ ends, before relaxing and in one cell of its face, in HfO₂, HfO₂ at 1.8 Å"], "other_endings": [], "bonding": "shortest distance across 1.97 Å (Hf–O, the film's atom first); contacts within 1.17 times their covalent radii and 0.7 Å of both atoms' shortest: Hf–O 4.4 per nm² at 1.97–2.05 Å, O–Ti 2.9 per nm² at 2.02–2.12 Å, O–Ba 2.9 per nm² at 3.07–3.09 Å, Hf–Ba 1.5 per nm² at 3.36 Å", "structure": {"cell_A": [[-3.986, 5.664, 0.0], [-8.018, -5.664, 0.0], [0.0, 0.0, 53.76]], "symbols": "O Ba Ti O O O Ba Ti O O O Ba Ti O O O Ba Ti O O O Ba Ti O O O Ba Ti O O O Ba Ti O O O Ba Ti O O O Ba Ti O O O Ba Ti O O O Ba Ti O O O Ba Ti O O O Ba Ti O O O Ba Ti O O O Ba Ti O O O Ba Ti O O O Ba Ti O O O Ba Ti O O O Ba Ti O O O Ba Ti O O O Ba Ti O O Hf O O Hf O O Hf O O Hf O O Hf O O Hf O O Hf O O Hf O O Hf O O Hf O O Hf O O Hf O O Hf O O Hf O O Hf O O Hf O O Hf O O Hf O O Hf O O Hf O O Hf O O Hf O O Hf O O Hf O O Hf O O Hf O O Hf O O Hf O O Hf O O Hf O O Hf O O Hf O O Hf O O Hf O O Hf O O Hf O O Hf O O Hf O O Hf O O Hf O O Hf O O Hf O O Hf O O Hf O O", "substrate_atoms": 105, "positions_from_the_learned_potential_A": [[-2.04, -1.43, 7.05], [-4.01, 5.64, 8.08], [-6.0, 3.03, 8.3], [-4.04, 2.67, 8.22], [-6.03, 4.16, 9.71], [-6.05, 1.24, 9.56], [-4.0, 2.82, 11.08], [-5.95, 0.08, 11.02], [-0.08, -0.05, 11.03], [-6.04, 1.34, 12.44], [-6.03, 4.17, 12.48], [-3.99, 5.66, 13.87], [-5.96, 2.89, 13.87], [-4.06, 2.77, 13.87], [-6.03, 4.17, 15.27], [-6.04, 1.34, 15.3], [-4.0, 2.83, 16.7], [-5.96, 0.05, 16.7], [-4.05, 5.6, 16.7], [-6.04, 1.34, 18.1], [-6.03, 4.17, 18.13], [-3.99, 5.66, 19.53], [-5.96, 2.89, 19.53], [-4.06, 2.77, 19.53], [-6.03, 4.18, 20.87], [-6.07, 1.35, 20.98], [-3.97, 2.84, 22.34], [-5.99, 0.07, 22.36], [-0.05, -0.03, 22.39], [-6.07, 1.4, 23.81], [-2.12, -1.46, 23.62], [-11.86, -0.07, 25.46], [-5.9, 2.99, 25.1], [-4.12, 2.96, 25.0], [-2.07, -1.13, 26.22], [-10.04, -1.43, 7.05], [-8.02, -0.02, 8.08], [-10.02, -2.63, 8.3], [-8.06, -3.0, 8.22], [-10.05, -1.51, 9.71], [-2.04, 1.24, 9.56], [-8.01, -2.84, 11.08], [-1.94, 0.08, 11.02], [-8.08, -0.05, 11.03], [-2.04, 1.34, 12.44], [-10.05, -1.49, 12.48], [-8.01, -0.0, 13.87], [-9.97, -2.78, 13.87], [-8.08, -2.89, 13.87], [-10.05, -1.49, 15.27], [-2.04, 1.34, 15.3], [-8.01, -2.84, 16.7], [-1.96, 0.05, 16.7], [-8.07, -0.06, 16.7], [-2.04, 1.34, 18.1], [-10.05, -1.49, 18.13], [-8.01, -0.0, 19.53], [-9.97, -2.78, 19.53], [-8.08, -2.89, 19.53], [-10.04, -1.47, 20.93], [-2.04, 1.37, 20.95], [-8.02, -2.86, 22.34], [-1.9, 0.06, 22.42], [-8.07, -0.05, 22.34], [-2.09, 1.3, 23.77], [-10.01, -1.43, 23.8], [-7.91, 0.2, 25.34], [-9.86, -2.81, 25.28], [-8.08, -3.11, 24.99], [-9.4, -1.53, 26.5], [-6.04, -1.43, 7.05], [-4.02, -0.02, 8.08], [-6.01, -2.63, 8.3], [-8.04, 2.67, 8.22], [-6.05, -1.51, 9.71], [-10.05, 1.24, 9.56], [-8.0, 2.82, 11.08], [-9.95, 0.08, 11.02], [-4.08, -0.05, 11.03], [-10.04, 1.34, 12.44], [-6.05, -1.49, 12.48], [-4.0, -0.0, 13.87], [-5.97, -2.78, 13.87], [-8.06, 2.77, 13.87], [-6.05, -1.49, 15.27], [-10.04, 1.34, 15.3], [-8.0, 2.83, 16.7], [-9.97, 0.05, 16.7], [-4.07, -0.06, 16.7], [-10.04, 1.34, 18.1], [-6.05, -1.49, 18.13], [-4.0, -0.0, 19.53], [-5.97, -2.78, 19.53], [-8.06, 2.77, 19.53], [-6.06, -1.5, 20.94], [-10.04, 1.33, 20.95], [-4.0, -2.81, 22.29], [-9.92, -0.05, 22.34], [-4.15, -0.04, 22.35], [-9.94, 1.39, 23.71], [-6.16, -1.37, 23.91], [-4.03, -0.01, 25.07], [-5.97, -2.96, 24.96], [-4.13, -2.76, 25.13], [-6.11, -4.07, 26.43], [-4.21, 1.67, 46.38], [-2.28, 0.92, 46.71], [-4.24, -0.47, 46.63], [-1.24, 1.65, 44.99], [-3.19, 2.4, 44.78], [-5.18, 0.99, 44.75], [-4.47, 1.49, 42.81], [-2.63, 0.67, 42.84], [-4.67, -0.77, 42.94], [-1.48, 1.48, 41.07], [-3.38, 2.26, 41.07], [-5.35, 0.87, 41.07], [-4.5, 1.47, 39.24], [-2.61, 0.69, 39.24], [-4.65, -0.75, 39.23], [-1.48, 1.48, 37.4], [-3.38, 2.26, 37.4], [-5.35, 0.87, 37.4], [-4.5, 1.47, 35.57], [-2.61, 0.69, 35.57], [-4.65, -0.75, 35.57], [-1.48, 1.48, 33.74], [-3.38, 2.26, 33.74], [-5.35, 0.87, 33.74], [-4.51, 1.44, 31.76], [-2.56, 0.66, 31.91], [-4.63, -0.73, 31.66], [-1.36, 1.57, 30.13], [-3.32, 2.02, 29.9], [-5.53, 1.01, 29.79], [-4.14, 1.63, 28.01], [-2.66, 1.69, 26.68], [-4.07, -0.46, 28.09], [-8.22, -1.16, 46.38], [-6.29, -1.91, 46.71], [-8.25, -3.3, 46.63], [-5.25, -1.18, 44.99], [-7.2, -0.44, 44.78], [-9.19, -1.85, 44.75], [-8.48, -1.34, 42.81], [-6.64, -2.17, 42.84], [-8.67, -3.6, 42.94], [-5.49, -1.35, 41.07], [-7.38, -0.57, 41.07], [-9.36, -1.96, 41.07], [-8.51, -1.36, 39.24], [-6.62, -2.14, 39.24], [-8.66, -3.58, 39.23], [-5.49, -1.35, 37.4], [-7.38, -0.57, 37.4], [-9.36, -1.96, 37.4], [-8.51, -1.36, 35.57], [-6.62, -2.14, 35.57], [-8.66, -3.58, 35.57], [-5.49, -1.35, 33.74], [-7.38, -0.57, 33.74], [-9.36, -1.96, 33.74], [-8.48, -1.36, 31.96], [-6.64, -2.17, 32.16], [-8.66, -3.51, 31.93], [-5.36, -1.16, 29.6], [-7.32, -0.74, 30.19], [-9.49, -1.92, 30.11], [-8.56, -1.32, 28.37], [-6.5, -1.75, 27.98], [-8.43, -3.47, 28.4], [-2.22, -1.16, 46.38], [-4.27, 3.75, 46.71], [-6.24, 2.36, 46.63], [-3.23, 4.49, 44.99], [-1.2, -0.44, 44.78], [-3.19, -1.85, 44.75], [-2.48, -1.34, 42.81], [-4.62, 3.5, 42.84], [-6.66, 2.06, 42.94], [-3.47, 4.31, 41.07], [-1.38, -0.57, 41.07], [-3.35, -1.96, 41.07], [-2.51, -1.36, 39.24], [-4.6, 3.52, 39.24], [-6.64, 2.09, 39.23], [-3.47, 4.31, 37.4], [-1.38, -0.57, 37.4], [-3.35, -1.96, 37.4], [-2.51, -1.36, 35.57], [-4.6, 3.52, 35.57], [-6.64, 2.09, 35.57], [-3.47, 4.31, 33.74], [-1.38, -0.57, 33.74], [-3.35, -1.96, 33.74], [-2.58, -1.4, 31.87], [-4.66, 3.55, 31.59], [-6.59, 2.06, 31.95], [-3.46, 4.43, 30.01], [-1.56, -0.37, 29.61], [-3.27, -2.24, 29.86], [-6.28, 4.04, 28.12], [-4.35, 3.61, 28.31], [-5.89, 2.04, 26.97], [-6.23, -3.99, 46.38], [-8.28, 0.92, 46.71], [-10.25, -0.47, 46.63], [-7.24, 1.65, 44.99], [-5.21, -3.27, 44.78], [-7.2, -4.68, 44.75], [-6.49, -4.18, 42.81], [-8.63, 0.67, 42.84], [-10.67, -0.77, 42.94], [-7.48, 1.48, 41.07], [-5.39, -3.4, 41.07], [-7.36, -4.8, 41.07], [-6.52, -4.19, 39.24], [-8.61, 0.69, 39.24], [-10.65, -0.75, 39.23], [-7.48, 1.48, 37.4], [-5.39, -3.4, 37.4], [-7.36, -4.8, 37.4], [-6.52, -4.19, 35.57], [-8.61, 0.69, 35.57], [-10.65, -0.75, 35.57], [-7.48, 1.48, 33.74], [-5.39, -3.4, 33.74], [-7.36, -4.8, 33.74], [-6.53, -4.14, 31.99], [-8.62, 0.73, 31.83], [-10.63, -0.8, 31.98], [-7.58, 1.36, 30.14], [-5.51, -3.22, 30.05], [-7.41, -4.85, 30.28], [-6.44, -4.04, 28.4], [-8.28, 0.8, 28.32], [-10.52, -0.39, 28.37]], "relaxed_positions_A": [[-2.04, -1.43, 7.05], [-4.01, 5.64, 8.08], [-6.0, 3.03, 8.3], [-4.04, 2.67, 8.22], [-6.03, 4.16, 9.71], [-6.05, 1.24, 9.56], [-4.0, 2.82, 11.08], [-5.95, 0.08, 11.02], [-0.08, -0.05, 11.03], [-6.04, 1.34, 12.44], [-6.03, 4.17, 12.48], [-3.99, 5.66, 13.87], [-5.96, 2.89, 13.87], [-4.06, 2.77, 13.87], [-6.03, 4.17, 15.27], [-6.04, 1.34, 15.3], [-4.0, 2.83, 16.7], [-5.96, 0.05, 16.7], [-4.05, 5.6, 16.7], [-6.04, 1.34, 18.1], [-6.03, 4.17, 18.13], [-3.99, 5.66, 19.53], [-5.96, 2.89, 19.53], [-4.06, 2.77, 19.53], [-6.02, 4.18, 20.88], [-6.07, 1.35, 20.98], [-3.97, 2.83, 22.34], [-5.99, 0.07, 22.36], [-0.04, -0.03, 22.39], [-6.08, 1.4, 23.81], [-2.11, -1.46, 23.63], [-11.87, -0.06, 25.44], [-5.91, 2.98, 25.09], [-4.13, 2.95, 25.0], [-2.07, -1.13, 26.23], [-10.04, -1.43, 7.05], [-8.02, -0.02, 8.08], [-10.02, -2.63, 8.3], [-8.06, -3.0, 8.22], [-10.05, -1.51, 9.71], [-2.04, 1.24, 9.56], [-8.01, -2.84, 11.08], [-1.94, 0.08, 11.02], [-8.08, -0.05, 11.03], [-2.04, 1.34, 12.44], [-10.05, -1.49, 12.48], [-8.01, -0.0, 13.87], [-9.97, -2.78, 13.87], [-8.08, -2.89, 13.87], [-10.05, -1.49, 15.27], [-2.04, 1.34, 15.3], [-8.01, -2.84, 16.7], [-1.96, 0.05, 16.7], [-8.07, -0.06, 16.7], [-2.04, 1.34, 18.1], [-10.05, -1.49, 18.13], [-8.01, -0.0, 19.53], [-9.97, -2.78, 19.53], [-8.08, -2.89, 19.53], [-10.04, -1.47, 20.94], [-2.03, 1.37, 20.96], [-8.03, -2.85, 22.34], [-1.9, 0.06, 22.41], [-8.07, -0.05, 22.34], [-2.07, 1.3, 23.78], [-10.01, -1.43, 23.82], [-7.91, 0.19, 25.33], [-9.87, -2.8, 25.27], [-8.07, -3.09, 25.0], [-9.4, -1.53, 26.5], [-6.04, -1.43, 7.05], [-4.02, -0.02, 8.08], [-6.01, -2.63, 8.3], [-8.04, 2.67, 8.22], [-6.05, -1.51, 9.71], [-10.05, 1.24, 9.56], [-8.0, 2.82, 11.08], [-9.95, 0.08, 11.02], [-4.08, -0.05, 11.03], [-10.04, 1.34, 12.44], [-6.05, -1.49, 12.48], [-4.0, -0.0, 13.87], [-5.97, -2.78, 13.87], [-8.06, 2.77, 13.87], [-6.05, -1.49, 15.27], [-10.04, 1.34, 15.3], [-8.0, 2.83, 16.7], [-9.97, 0.05, 16.7], [-4.07, -0.06, 16.7], [-10.04, 1.34, 18.1], [-6.05, -1.49, 18.13], [-4.0, -0.0, 19.53], [-5.97, -2.78, 19.53], [-8.06, 2.77, 19.53], [-6.06, -1.49, 20.94], [-10.04, 1.33, 20.96], [-4.0, -2.82, 22.29], [-9.93, -0.04, 22.33], [-4.14, -0.04, 22.35], [-9.94, 1.39, 23.71], [-6.15, -1.36, 23.9], [-4.03, -0.01, 25.07], [-5.98, -2.96, 24.97], [-4.13, -2.76, 25.14], [-6.11, -4.09, 26.43], [-4.21, 1.67, 46.39], [-2.28, 0.91, 46.72], [-4.24, -0.47, 46.64], [-1.23, 1.65, 45.0], [-3.19, 2.39, 44.8], [-5.18, 0.98, 44.77], [-4.47, 1.48, 42.82], [-2.63, 0.66, 42.85], [-4.66, -0.77, 42.96], [-1.48, 1.48, 41.08], [-3.37, 2.26, 41.08], [-5.34, 0.86, 41.08], [-4.5, 1.47, 39.25], [-2.6, 0.69, 39.25], [-4.64, -0.75, 39.25], [-1.48, 1.48, 37.42], [-3.37, 2.26, 37.42], [-5.34, 0.86, 37.42], [-4.5, 1.47, 35.58], [-2.6, 0.69, 35.58], [-4.64, -0.75, 35.58], [-1.48, 1.48, 33.75], [-3.37, 2.26, 33.75], [-5.34, 0.86, 33.75], [-4.52, 1.43, 31.74], [-2.57, 0.65, 31.94], [-4.64, -0.74, 31.66], [-1.36, 1.55, 30.14], [-3.32, 2.0, 29.91], [-5.54, 1.0, 29.8], [-4.15, 1.62, 28.01], [-2.67, 1.69, 26.7], [-4.07, -0.47, 28.11], [-8.22, -1.16, 46.39], [-6.29, -1.92, 46.72], [-8.25, -3.31, 46.64], [-5.24, -1.18, 45.0], [-7.2, -0.44, 44.8], [-9.19, -1.85, 44.77], [-8.48, -1.35, 42.82], [-6.64, -2.17, 42.85], [-8.67, -3.61, 42.96], [-5.49, -1.36, 41.08], [-7.38, -0.57, 41.08], [-9.35, -1.97, 41.08], [-8.51, -1.36, 39.25], [-6.61, -2.15, 39.25], [-8.65, -3.58, 39.25], [-5.49, -1.36, 37.42], [-7.38, -0.57, 37.42], [-9.35, -1.97, 37.42], [-8.51, -1.36, 35.58], [-6.61, -2.15, 35.58], [-8.65, -3.58, 35.58], [-5.49, -1.36, 33.75], [-7.38, -0.57, 33.75], [-9.35, -1.97, 33.75], [-8.49, -1.37, 31.96], [-6.64, -2.18, 32.17], [-8.67, -3.51, 31.94], [-5.36, -1.18, 29.6], [-7.33, -0.75, 30.21], [-9.5, -1.93, 30.11], [-8.58, -1.35, 28.37], [-6.51, -1.76, 27.98], [-8.43, -3.49, 28.41], [-2.22, -1.16, 46.39], [-4.27, 3.75, 46.72], [-6.23, 2.36, 46.64], [-3.23, 4.48, 45.0], [-1.19, -0.44, 44.8], [-3.18, -1.85, 44.77], [-2.48, -1.35, 42.82], [-4.62, 3.49, 42.85], [-6.66, 2.06, 42.96], [-3.47, 4.31, 41.08], [-1.38, -0.57, 41.08], [-3.35, -1.97, 41.08], [-2.51, -1.36, 39.25], [-4.6, 3.52, 39.25], [-6.64, 2.08, 39.25], [-3.47, 4.31, 37.42], [-1.38, -0.57, 37.42], [-3.35, -1.97, 37.42], [-2.51, -1.36, 35.58], [-4.6, 3.52, 35.58], [-6.64, 2.08, 35.58], [-3.47, 4.31, 33.75], [-1.38, -0.57, 33.75], [-3.35, -1.97, 33.75], [-2.58, -1.41, 31.86], [-4.66, 3.54, 31.61], [-6.6, 2.05, 31.95], [-3.47, 4.42, 30.01], [-1.58, -0.39, 29.64], [-3.27, -2.25, 29.86], [-6.29, 4.01, 28.11], [-4.37, 3.59, 28.34], [-5.9, 2.03, 26.99], [-6.23, -4.0, 46.39], [-8.28, 0.91, 46.72], [-10.24, -0.47, 46.64], [-7.24, 1.65, 45.0], [-5.2, -3.27, 44.8], [-7.19, -4.68, 44.77], [-6.49, -4.18, 42.82], [-8.63, 0.66, 42.85], [-10.66, -0.77, 42.96], [-7.48, 1.48, 41.08], [-5.39, -3.41, 41.08], [-7.36, -4.8, 41.08], [-6.51, -4.2, 39.25], [-8.61, 0.69, 39.25], [-10.65, -0.75, 39.25], [-7.48, 1.48, 37.42], [-5.39, -3.41, 37.42], [-7.36, -4.8, 37.42], [-6.51, -4.2, 35.58], [-8.61, 0.69, 35.58], [-10.65, -0.75, 35.58], [-7.48, 1.48, 33.75], [-5.39, -3.41, 33.75], [-7.36, -4.8, 33.75], [-6.53, -4.14, 32.0], [-8.63, 0.72, 31.84], [-10.64, -0.81, 31.99], [-7.59, 1.35, 30.15], [-5.52, -3.23, 30.06], [-7.41, -4.86, 30.29], [-6.44, -4.06, 28.39], [-8.3, 0.78, 28.34], [-10.55, -0.41, 28.37]], "largest_force_eV_per_A": 0.052}, "notes_on_the_results": {"warnings": ["BaTiO₃'s bare levels, and so the dipole, are those of its partly filled plane, and may be far from a real surface's. So may the line-up, where the crystals hardly bond.", "The joined cell has rearranged, moving an atom of O in BaTiO₃ by 2.6 Å and an atom of O in HfO₂ by 1.9 Å, and another search could end elsewhere.", "The crystals have begun to react or mix, and the values include that. These atoms have lost at least half of their shortest bonds to their own crystal, and are bonded to the other: 1 O of HfO₂ (from Hf to Ti)."]}, "run_times": ["structure search with the learned potential PET-MAD and D3 (237 atoms): 724 s on 16 vCPUs (Intel Xeon).", "r²SCAN+rVV10 potentials and edges of a bulk crystal in our DFT code, 2 runs (5 to 6 atoms): 4 to 8 s each on 16 vCPUs (AMD EPYC, Intel Xeon).", "HSE06 band edges of a bulk crystal in our DFT code, 2 runs (5 to 6 atoms): 6 to 7 s each on 16 vCPUs (AMD EPYC).", "r²SCAN+rVV10 relaxation of a slab in our DFT code, 3 runs (105 to 237 atoms): 93 to 929 s each on 16 vCPUs (AMD EPYC).", "r²SCAN+rVV10 single point of a slab in our DFT code, 3 runs (105 to 237 atoms): 69 to 501 s each on 16 vCPUs (AMD EPYC)."]}